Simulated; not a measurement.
{"formula": "La4MgSi3O13", "space_group": "P6_3", "property": "lattice thermal conductivity", "of": {"temperature_K": 300}, "method": {"name": "the phonons' Boltzmann equation with three-phonon, four-phonon and isotope scattering, and wave-like tunnelling between branches, on forces from r²SCAN", "program": "The DFT code, phono3py 4.13 and FourPhonon 1.3, with our own scripts for the force constants", "known_error": "In our test of r²SCAN near 300 K on 44 crystals that are bonded in three dimensions, it lay typically 13% above single crystals' measured values and 50% above polycrystals', and one in ten was off by a factor of 2."}, "notes": ["The crystal is taken as perfectly ordered, and any mixing of its elements on one kind of site, as in a solid solution, would usually lower the conductivity, and greatly if their masses differ widely.", "The conductivity is a mean over directions, for the perfect lattice as it is at 0 K, whether or not that survives to this temperature.", "The force constants were fitted to the forces in 48 randomly displaced supercells, with Born charges found by perturbation theory with r²SCAN.", "The strongest bonds set the cubic forces' share, which says little of a loosely held atom.", "The carriers' medians are weighted by the heat that each mode carries, and that of the free path needn't be the product of the other two. These medians follow whichever modes still carry the heat, so more scattering can raise them.", "Branches are counted from the lowest at each wavevector.", "The phonons' mesh has 125 wavevectors, and a listed mode's share of the heat is that of all its equivalent wavevectors together. The modes nearest Γ also stand for the longer waves that the mesh misses, so their shares, and those of the lowest frequencies, depend on the mesh.", "Tunnelling between branches is in the conductivity, and is left out of the shares of the heat and of the medians.", "An element's sites are numbered in the order in which the structure lists them.", "Wavevectors q are in the reciprocal axes of the conventional cell.", "The remaining notes are on the crystal's structure and ground state.", "The gap in r²SCAN is typically 20 to 30% too narrow, by our tests."], "values": {"conductivity_W_per_m_K": 1.7, "conductivity_by_axis_W_per_m_K": {"a": 1.6, "b": 1.6, "c": 1.8}, "isotopically_pure_conductivity_W_per_m_K": 1.7, "conductivity_in_100_nm_grains_W_per_m_K": 1.4, "conductivity_by_axis_within_one_100_nm_grain_W_per_m_K": {"a": 1.4, "b": 1.4, "c": 1.5}, "frequency_below_which_heat_is_carried_in_100_nm_grains_cm-1": {"50%": 56, "90%": 285}, "percent_of_heat_by_the_lowest_three_branches_in_100_nm_grains": 67, "lattice_thermal_diffusivity_mm2_per_s": 0.73, "isochoric_heat_capacity_MJ_per_m3_K": 2.29, "heat_carriers": {"median_free_path_nm": 16, "median_speed_km_per_s": 2.8, "median_lifetime_ps": 5.8, "percent_of_heat_capacity_that_carries_half_the_heat": 0.42}, "frequency_below_which_heat_is_carried_cm-1": {"50%": 49, "90%": 174}, "percent_of_heat_by_frequency_cm-1": {"0 to 50": 50, "50 to 100": 33, "100 to 150": 6, "150 to 200": 2, "200 to 250": 1, "250 to 300": 1, "300 to 350": 1, "350 to 400": 1, "400 to 450": 1, "over 450": 5}, "percent_of_heat_by_branch": {"1": 20, "2": 31, "3": 23, "4": 4, "5": 1, "6": 1, "7 to 126": 20}, "modes_that_carry_the_most_heat": [{"branch": 3, "at": "q = (1/5, 0, 0)", "equivalent_wavevectors": 6, "frequency_cm-1": 48, "speed_km_per_s": 5.6, "lifetime_ps": 7.1, "percent_of_heat": 11.4}, {"branch": 2, "at": "q = (1/5, 0, 0)", "equivalent_wavevectors": 6, "frequency_cm-1": 26, "speed_km_per_s": 3.2, "lifetime_ps": 18, "percent_of_heat": 9.5}, {"branch": 3, "at": "q = (0, 0, 1/5)", "equivalent_wavevectors": 2, "frequency_cm-1": 62, "speed_km_per_s": 6.1, "lifetime_ps": 10, "percent_of_heat": 9.2}, {"branch": 2, "at": "q = (1/5, 0, 1/5)", "equivalent_wavevectors": 12, "frequency_cm-1": 43, "speed_km_per_s": 3.3, "lifetime_ps": 7.9, "percent_of_heat": 8.9}, {"branch": 1, "at": "q = (1/5, 0, 0)", "equivalent_wavevectors": 6, "frequency_cm-1": 24, "speed_km_per_s": 2.8, "lifetime_ps": 15, "percent_of_heat": 6.5}, {"branch": 1, "at": "q = (1/5, 0, 1/5)", "equivalent_wavevectors": 12, "frequency_cm-1": 37, "speed_km_per_s": 2.7, "lifetime_ps": 5.9, "percent_of_heat": 4.8}, {"branch": 2, "at": "q = (1/5, 1/5, 1/5)", "equivalent_wavevectors": 12, "frequency_cm-1": 57, "speed_km_per_s": 3.0, "lifetime_ps": 4.9, "percent_of_heat": 3.7}, {"branch": 2, "at": "q = (2/5, 0, 1/5)", "equivalent_wavevectors": 12, "frequency_cm-1": 61, "speed_km_per_s": 2.9, "lifetime_ps": 4.0, "percent_of_heat": 2.6}], "heat_capacity_weighted_anharmonic_linewidth_percent_of_frequency": 3.6, "cubic_forces_at_classical_thermal_displacements_percent_of_harmonic": 14, "four_phonon_percent_of_heat_carrying_phonons_scattering": 8, "tunnelling_percent_of_conductivity": 34}, "structure": {"cell": {"a": 9.561, "c": 6.989}, "sites": [["La", "2b", "1/3", "2/3", 0], ["La", "6c", 0.015, 0.244, 0.2535], ["Mg", "2b", "1/3", "2/3", 0.4952], ["Si", "6c", 0.0284, 0.4059, 0.7567], ["O", "2a", 0, 0, 0.3274], ["O", "6c", 0.0488, 0.2926, 0.5963], ["O", "6c", 0.1117, 0.38, 0.948], ["O", "6c", 0.1349, 0.5971, 0.707], ["O", "6c", 0.1631, 0.6615, 0.2866]], "relaxed_in": "r²SCAN", "starting_structure": "a guess, made by putting other elements into another crystal's structure, and relaxing or resizing it with learned potentials"}, "ground_state": {"method": "r²SCAN", "program": "dft", "energy_above_hull_meV_per_atom": 0, "magnetic_order": "none"}, "notes_on_the_results": {"notes": ["The conductivity would be 6% higher without four-phonon scattering, and unchanged in the relaxation-time approximation.", "Our own correction for the longest sound waves, which phono3py's mesh samples poorly, gives 15% of the conductivity.", "The grains' walls are taken to scatter every phonon. The conductivity in grains includes 0.56 W/(m K) of tunnelling, which was calculated again with the walls' scattering added to the modes' widths. The values by axis within one grain include tunnelling.", "Tunnelling isn't calculated again for the mean values without four-phonon scattering and with one isotope of each element, but is held at 0.56 W/(m K).", "By the fitted force constants, the lowest optical mode at Γ is 73 cm⁻¹, moving the atoms mostly perpendicular to c, with 83% of its kinetic energy on La (80% on La2) and 14% on O; and the lowest mode of the waves that double the cell, at M, is 52 cm⁻¹, moving the atoms mostly along c, with 65% of its kinetic energy on La (50% on La2 and 15% on La1) and 23% on O. A mode can be low because its atoms are heavy, so these shares needn't show which atom is held most loosely.", "A separate calculation of its harmonic spectrum, by frozen waves, found no imaginary mode at its own wavevectors."]}, "run_times": {"this_property": ["Drawing of randomly displaced supercells: 4 s on 4 vCPUs (Intel Xeon).", "r²SCAN single point, 52 runs: from 9 s (168 atoms, 1 k-point) to 82 s (210 atoms, 2 k-points) on 16 vCPUs, summing to 20 min.", "r²SCAN DFPT permittivity and Born charges with their ground state (42 atoms, 36 k-points, further k-points of its own for the field's response): 25 s on 16 vCPUs (AMD EPYC).", "phono3py and FourPhonon, phonon Boltzmann transport with three-phonon scattering and randomly sampled four-phonon processes, after a fit of force constants to given forces (42 atoms, 125 three-phonon q-points): 7.8 min on 16 vCPUs (AMD EPYC).", "Together these used 7.6 vCPU-hours."]}}